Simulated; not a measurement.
{"formula": "Ac2GeMoO8", "space_group": "I-4", "property": "orbital make-up of the electronic states", "method": {"name": "r²SCAN, with Löwdin's projections of the states", "program": "our DFT code", "known_error": "In our tests on 61 crystals, our DFT code and VASP agreed within 0.05 eV on a centre and 1 point on a share nine times in ten, but another choice of orbitals often changes a share by 10 to 60% of itself, and typically moves a centre by 0.1 eV, or by 0.3 for an early metal's d and 0.7 for a metal's p."}, "notes": ["Our DFT code projects the states on free atoms' orbitals, made orthogonal by Löwdin's method, and our own script averages over energy, so counts and shares are approximate.", "A shell's centre is the mean energy of the middle 80% of its filled states, over all its element's atoms, and its marks are the means around their 10% and 90% points. Its count includes its share of the bonds, so a formally empty shell has one too.", "What a shell has below the lowest energy that is counted, as in the 2s bands of N, O and F, is left out, so its count can be short.", "Energies are from the valence-band top, and states are counted down to −12 eV, or −17 for Ge 4s. A shell may have gaps between its marks, so its centre is a mean and needn't be a level. Weight in a distant band can pull a mark far out, and the centre too.", "The shares of the highest filled and the lowest empty state are means over any states that are degenerate with them. Those within 0.3 eV can differ, since a flatter band nearby can outweigh that state.", "The rest of the states lies in shells that aren't named, such as most elements' outer s, or in no orbital, as between the atoms. Most metals' empty p shells aren't projected on, so their neighbours' counts and shares take in part of that weight.", "The d shell of Ac is wide enough to take in part of the neighbours' states, so its weight in the filled states can be too high.", "The f shell of Ac is empty in the free atom, so its count is mixed in from other states, and its weight in the filled states depends much on the projection.", "The values leave out spin–orbit coupling.", "The remaining notes are on the crystal's structure and ground state.", "The gap in r²SCAN is typically 20 to 30% too narrow, by our tests."], "values": {"filled_shells": {"Ac 6d": {"electrons_per_atom": 1.0, "centre_eV": -2.89, "lower_mark_eV": -5.4, "upper_mark_eV": -0.7}, "Ac 5f": {"electrons_per_atom": 0.4, "centre_eV": -2.34, "lower_mark_eV": -5.1, "upper_mark_eV": -0.4}, "Ge 4s": {"electrons_per_atom": 0.6, "centre_eV": -5.91, "lower_mark_eV": -7.3, "upper_mark_eV": -5.2}, "Ge 4p": {"electrons_per_atom": 1.0, "centre_eV": -2.99, "lower_mark_eV": -4.1, "upper_mark_eV": -2.0}, "Mo 4d": {"electrons_per_atom": 3.3, "centre_eV": -5.0, "lower_mark_eV": -5.5, "upper_mark_eV": -4.2}, "O 2p": {"electrons_per_atom": 4.8, "centre_eV": -2.33, "lower_mark_eV": -5.1, "upper_mark_eV": -0.3}}, "shares_within_0.3_eV_of_the_valence_band_top_percent": {"O 2p": 94, "Ac 6d": 2, "Ac 5f": 1, "the rest": 2}, "shares_within_0.3_eV_of_the_conduction_band_bottom_percent": {"Mo 4d": 58, "O 2p": 31, "Ac 6d": 5, "Ac 5f": 2, "the rest": 4}, "shares_of_the_highest_filled_state_percent": {"O 2p": 95, "Ac 6d": 1, "Ac 5f": 1, "the rest": 2}, "shares_of_the_lowest_empty_state_percent": {"Mo 4d": 59, "O 2p": 30, "Ac 6d": 7, "Ac 5f": 1, "the rest": 2}}, "structure": {"cell": {"a": 5.393, "c": 12.134}, "sites": [["Ac", "2a", 0, 0, 0], ["Ac", "2c", 0, 0.5, 0.25], ["Ge", "2b", 0, 0, 0.5], ["Mo", "2d", 0, 0.5, 0.75], ["O", "8g", 0.1289, 0.2527, 0.8269], ["O", "8g", 0.1409, 0.7646, 0.4181]], "relaxed_in": "r²SCAN", "starting_structure": "a guess, made by putting other elements into another crystal's structure, and relaxing or resizing it with learned potentials"}, "ground_state": {"method": "r²SCAN", "program": "our DFT code", "energy_above_hull_meV_per_atom": 0, "magnetic_order": "none"}, "run_times": {"this_property": ["Our DFT code, r²SCAN single point with density of states (12 atoms, 5×5×5 k-mesh, 11×11×11 k-mesh for the density of states): 38 s on 16 vCPUs (Intel Xeon)."]}}